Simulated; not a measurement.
{"formula": "BaTiTe3", "space_group": "P6_3/mmc", "property": "orbital make-up of the electronic states", "method": {"name": "r²SCAN+rVV10, with Löwdin's projections of the states", "program": "our DFT code", "known_error": "In our tests on 61 crystals, our DFT code and VASP agreed within 0.05 eV on a centre and 1 point on a share nine times in ten, but another choice of orbitals often changes a share by 10 to 60% of itself, and typically moves a centre by 0.1 eV, or by 0.3 for an early metal's d and 0.7 for a metal's p."}, "notes": ["Our DFT code projects the states on free atoms' orbitals, made orthogonal by Löwdin's method, and our own script averages over energy, so counts and shares are approximate.", "A shell's centre is the mean energy of the middle 80% of its filled states, over all its element's atoms, and its marks are the means around their 10% and 90% points. Its count includes its share of the bonds, so a formally empty shell has one too.", "Energies are from the Fermi level, and states are counted down to −17 eV. A shell may have gaps between its marks, so its centre is a mean and needn't be a level. Weight in a distant band can pull a mark far out, and the centre too.", "Densities of states are of both spins, and are converged to about 5%, except beside narrow peaks and in dips. Those at the Fermi level are averaged over about 0.1 eV, so beside a steep edge they take in its tail.", "The rest of the states lies in shells that aren't named, such as most elements' outer s, or in no orbital, as between the atoms. Most metals' empty p shells aren't projected on, so their neighbours' counts and shares take in part of that weight.", "The empty d shell of Ba is projected on for the shares, and not for the counts.", "The d shell of Ba is wide enough to take in part of the neighbours' states, so its weight at the Fermi level can be too high.", "These states are calculated without spin–orbit coupling, which would split Ba 5p and Te 5p."], "values": {"filled_shells": {"Ba 5p": {"electrons_per_atom": 6.0, "centre_eV": -14.09, "lower_mark_eV": -14.2, "upper_mark_eV": -14.0}, "Ti 3d": {"electrons_per_atom": 2.8, "centre_eV": -2.37, "lower_mark_eV": -5.6, "upper_mark_eV": -0.7}, "Te 5s": {"electrons_per_atom": 1.9, "centre_eV": -10.95, "lower_mark_eV": -11.7, "upper_mark_eV": -8.9}, "Te 5p": {"electrons_per_atom": 4.7, "centre_eV": -2.56, "lower_mark_eV": -4.3, "upper_mark_eV": -0.6}}, "states_at_the_fermi_level_per_eV_per_atom": 0.4, "mean_states_per_eV_per_atom_in_ranges_from_the_fermi_level": {"−1.5 to 0 eV": 0.61, "−0.3 to 0 eV": 0.52, "0 to 0.3 eV": 0.27, "0 to 1.5 eV": 0.75}, "shares_at_the_fermi_level_percent": {"Te 5p": 79, "Ti 3d": 14, "Ba 5d": 5, "the rest": 2}, "states_at_the_fermi_level_per_eV_per_atom_of_its_element": {"Ba 5d": 0.1, "Ti 3d": 0.27, "Te 5s": 0.003, "Te 5p": 0.53}}, "structure": {"cell": {"a": 7.621, "c": 6.327}, "sites": [["Ba", "2c", "1/3", "2/3", 0.25], ["Ti", "2a", 0, 0, 0], ["Te", "6h", 0.828, 0.656, 0.25]], "relaxed_in": "r²SCAN+rVV10", "starting_structure": "a guess, made by putting other elements into another crystal's structure, and relaxing or resizing it with learned potentials"}, "ground_state": {"method": "r²SCAN+rVV10", "program": "our DFT code", "energy_above_hull_meV_per_atom": 66, "magnetic_order": "none"}, "notes_on_the_results": {"notes": ["Within 1.5 eV of the Fermi level the density of states, per eV and atom and averaged over about 0.1 eV, is highest (2.09) at +1.00 eV. It stays above half of that from +0.78 to +1.18 eV. Within 1.5 eV of the Fermi level it is lowest (0.22) at +0.40 eV."]}, "run_times": {"this_property": ["Our DFT code, r²SCAN+rVV10 single point with density of states, 2 runs (10 atoms, 6×6×6 k-mesh, 1,100-point k-mesh for the density of states): 21 to 25 s each on 16 vCPUs (AMD EPYC).", "Of these, the runs added for the analysis of the shells (methods run: r²SCAN+rVV10) used 5.6 vCPU-minutes.", "Of these, the runs added for the analysis of the Fermi level (methods run: r²SCAN+rVV10) used 6.7 vCPU-minutes.", "A calculation may also rest on runs that weren't added for it."]}}